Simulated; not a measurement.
{"material": "F-43m InP(110) on Pmc2₁ ScAlN₂(010) [wurtzite (10-10)]", "family": "junctions of semiconductors and insulators", "design": {"substrate": "ScAlN2", "film": "InP", "fit": 1}, "method": "One abrupt interface between two stoichiometric slabs in vacuum, at 0 K, with the film strained to the substrate. Indices are on the axes of each space group's standard setting. Each crystal was relaxed beforehand in r²SCAN+rVV10 in VASP. The learned potential PET-MAD ranked its faces and endings, and with D3 chose the arrangement, and but for magnetic metals and some other magnets set the film's thinning and inner displacements and each slab's far face, which DFT holds as they are. r²SCAN+rVV10 in our DFT code (PAW, 480 eV, dipole correction) relaxed up to 6 Å on each side of the interface, and the same atoms of each slab alone, for up to three pairs of endings. The values are those of the pair with the highest work of separation less the cost of its two cuts, which is the potential's less what the bare slabs gain in DFT. Band edges are those of the unstrained bulk crystals in HSE06, plus any spin–orbit shift from r²SCAN in VASP, lined up by the atoms' potentials in each slab's middle, and followed to the interface along any field there.", "check_against_measurements": {"summary": "The valence offsets were compared with published measurements on 103 pairs, whatever face was measured, and the conduction offsets on 40, many of them derived from measured gaps. They were 0.91 and 0.93 eV off (root mean square). Half of the valence offsets were within 0.38 eV, but 19 missed by over 1 eV, and the worst by 3.9 eV. Sorted afterwards, those with a face that is said to be made neutral by a partly filled plane, or with a warning of a field, did no better than predicting no change, and those with a gap of over 6 eV were about 1.2 eV off. The work and the dipole are unchecked. About a fifth of the library was added after this comparison: most of its magnets, ordered alloys and semimetals, every crystal of over 24 atoms, and those with Pr, Nd or a noble gas.", "properties": {"valence offset": {"bar": "missed, with a mean error in a change of 0.92 eV, against a bar of 0.35 and 1.76 for predicting no change", "least_change_taken_as_resolved": "0.95 eV"}, "conduction offset": {"bar": "missed, with a mean error in a change of 0.70 eV, against a bar of 0.35 and 1.42 for predicting no change", "least_change_taken_as_resolved": "0.95 eV"}}}, "known_limit": "Our DFT code often warns that a k-mesh, which is shifted off Γ, lacks the crystal's symmetry. For 107 bulk crystals with that warning, the HSE06 gaps were within 0.1 eV of VASP's. Its effect on the slabs is untested.", "warnings": ["Under this face, ScAlN₂'s ordered cell has planes with unlike shares of Sc and Al, where a random alloy's are alike. So its bare levels and the values belong to this ordering and ending, and needn't be the alloy's.", "ScAlN₂ is a small ordered cell, which stands for a crystal whose mixed atoms are usually disordered. Its gap and band edges may differ from a random one's by a few tenths of an eV.", "Nothing tests how far the two crystals would react in time, or whether this interface could be grown. Other faces, endings or oxygen contents can give very different values."], "substrate": {"formula": "ScAlN2", "space_group": "Pmc2_1", "lattice_lengths_A": [3.322, 5.916, 4.934], "face": "(010)", "cells_in_the_ending": 1, "outer_planes_before_relaxing": "ScN, AlN at 1.0 Å, AlN at 2.8 Å", "on_the_relaxed_bare_face": "each element's outermost atom lies at a depth of 0.0 Å for Sc, 0.0 Å for N and 0.9 Å for Al", "hse06_gap_eV": 4.21, "r2scan_rvv10_gap_without_spin_orbit_coupling_eV": 3.37, "spin_orbit_coupling_included": false, "bare_ionisation_energy_eV": 4.51, "bare_electron_affinity_eV": 0.3}, "film": {"formula": "InP", "space_group": "F-43m", "lattice_lengths_A": [5.886, 5.886, 5.886], "face": "(110)", "cells_in_the_ending": 1, "outer_planes_before_relaxing": "InP, InP at 2.1 Å", "on_the_relaxed_bare_face": "each element's outermost atom lies at a depth of 0.0 Å for P and 0.7 Å for In", "note": "The lattice lengths are the unstrained crystal's, and the bare levels the strained film's.", "hse06_gap_eV": 1.38, "r2scan_rvv10_gap_without_spin_orbit_coupling_eV": 1.06, "spin_orbit_coupling_included": true, "bare_ionisation_energy_eV": 5.62, "bare_electron_affinity_eV": 4.24}, "fit": "2 cells of InP(110) on 3 of ScAlN₂(010), with [001] along [10-1], in 49.2 Å² and 140 atoms; the film is strained by +2.7% and −2.2% in the plane and −0.1% along its normal", "values": {"valence_offset_eV": 1.17, "conduction_offset_eV": -1.66, "work_of_separation_J_per_m2": 1.32, "shortest_distance_across_A": 2.21, "interface_dipole_eV": 2.27, "alignment": "straddling (type I), with the lower conduction edge in InP and the higher valence edge in InP"}, "standard_errors": {}, "definitions": {"valence_offset_eV": "The film's valence edge less the substrate's.", "conduction_offset_eV": "The film's conduction edge less the substrate's.", "work_of_separation_J_per_m2": "The energy to part the interface into two relaxed slabs, with the film still strained.", "shortest_distance_across_A": "The shortest distance between an atom of the substrate and one of the film.", "interface_dipole_eV": "How far joining raises the film's levels against the substrate's, from where a common vacuum level puts them."}, "search": ["the learned potential PET-MAD, with D3's dispersion, relaxed 32 placings, and has a work of separation of 1.32 J/m² for this one", "ScAlN₂ ends, before relaxing and in one cell of its face, in ScN, AlN at 1.0 Å, AlN at 2.8 Å", "InP ends, before relaxing and in one cell of its face, in InP, InP at 2.1 Å", "ScAlN₂'s indices are on its ordered cell's axes, and its (010) is the (10-10) face of its parent wurtzite"], "other_endings": [], "bonding": "shortest distance across 2.21 Å (In–N, the film's atom first); contacts within 1.17 times their covalent radii and 0.7 Å of both atoms' shortest: In–N 4.1 per nm² at 2.21 Å, P–Sc 6.1 per nm² at 2.64–3.20 Å", "structure": {"cell_A": [[3.322, 4.934, 0.0], [-6.643, 4.934, 0.0], [0.0, 0.0, 57.6]], "symbols": "Sc N Al N N Al N Sc Sc N Al N N Al N Sc Sc N Al N N Al N Sc Sc N Al N N Al N Sc Sc N Al N N Al N Sc Sc N Al N N Al N Sc Sc N Al N N Al N Sc Sc N Al N N Al N Sc Sc N Al N N Al N Sc Sc N Al N N Al N Sc Sc N Al N N Al N Sc Sc N Al N N Al N Sc In P In P In P In P In P In P In P In P In P In P In P In P In P In P In P In P In P In P In P In P In P In P", "substrate_atoms": 96, "positions_from_the_learned_potential_A": [[-3.33, 4.9, 6.53], [-3.33, 7.8, 6.56], [-1.67, 7.37, 7.39], [-1.67, 5.45, 7.54], [-1.67, 7.9, 9.21], [-4.99, 4.84, 9.33], [-3.33, 5.24, 10.23], [-3.33, 7.41, 10.28], [-3.32, 4.94, 12.35], [-3.32, 7.71, 12.4], [-1.66, 7.31, 13.33], [-1.66, 5.43, 13.44], [-1.66, 7.9, 15.1], [-4.98, 4.84, 15.22], [-3.32, 5.24, 16.14], [-3.32, 7.4, 16.19], [-3.32, 4.94, 18.27], [-3.32, 7.71, 18.31], [-1.66, 7.31, 19.24], [-1.66, 5.43, 19.36], [-1.66, 7.9, 21.01], [-4.98, 4.84, 21.13], [-3.32, 5.24, 22.06], [-3.32, 7.4, 22.11], [-3.28, 4.95, 24.17], [-3.31, 7.71, 24.24], [-1.62, 7.33, 25.16], [-1.62, 5.45, 25.3], [-1.55, 7.94, 26.94], [-4.91, 4.89, 26.99], [-3.28, 5.5, 27.88], [-3.36, 7.72, 27.89], [-3.33, 9.84, 6.53], [-0.01, 2.86, 6.56], [-4.99, 7.37, 7.39], [-4.99, 5.45, 7.54], [1.66, 2.97, 9.21], [1.66, 4.84, 9.33], [-0.0, 0.31, 10.23], [-0.0, 2.47, 10.28], [-0.0, 0.0, 12.35], [-0.0, 2.77, 12.4], [-4.98, 7.31, 13.33], [-4.98, 5.43, 13.44], [1.66, 2.96, 15.1], [1.66, 4.84, 15.22], [-0.0, 0.31, 16.14], [-0.0, 2.47, 16.19], [-0.0, 0.0, 18.27], [-0.0, 2.77, 18.31], [-4.98, 7.31, 19.24], [-4.98, 5.43, 19.36], [1.66, 2.96, 21.01], [1.66, 4.84, 21.13], [-0.0, 0.31, 22.06], [-0.0, 2.47, 22.11], [3.31, 4.93, 24.17], [-0.01, 2.76, 24.21], [-5.0, 7.29, 25.1], [-4.96, 5.42, 25.2], [1.54, 2.91, 26.88], [1.58, 4.8, 26.98], [-0.03, 0.1, 27.76], [-0.02, 2.13, 27.98], [-0.01, 4.9, 6.53], [-3.33, 2.86, 6.56], [-1.67, 2.43, 7.39], [1.65, 5.45, 7.54], [-1.67, 2.97, 9.21], [-1.67, 4.84, 9.33], [-0.0, 5.24, 10.23], [-3.33, 2.47, 10.28], [-0.0, 4.94, 12.35], [-3.32, 2.77, 12.4], [-1.66, 2.38, 13.33], [1.66, 5.43, 13.44], [-1.66, 2.96, 15.1], [-1.66, 4.84, 15.22], [-0.0, 5.24, 16.14], [-3.32, 2.47, 16.19], [-0.0, 4.94, 18.27], [-3.32, 2.77, 18.31], [-1.66, 2.38, 19.24], [1.66, 5.43, 19.36], [-1.66, 2.96, 21.01], [-1.66, 4.84, 21.13], [-0.0, 5.24, 22.06], [-3.32, 2.47, 22.11], [-0.01, 4.93, 24.16], [-3.31, 2.79, 24.21], [-1.67, 2.39, 25.15], [1.63, 5.44, 25.24], [-1.65, 2.99, 26.94], [-1.63, 4.89, 27.09], [0.05, 5.32, 28.07], [-3.24, 2.53, 28.07], [-3.25, 6.14, 50.4], [-5.65, 6.37, 51.07], [-6.36, 5.25, 48.86], [-2.24, 7.74, 48.76], [-3.03, 6.47, 46.67], [-5.57, 6.49, 46.73], [-6.35, 5.26, 44.63], [-2.23, 7.75, 44.63], [-3.03, 6.49, 42.55], [-5.56, 6.52, 42.55], [-6.35, 5.26, 40.47], [-2.23, 7.75, 40.47], [-3.03, 6.49, 38.39], [-5.56, 6.52, 38.39], [-6.35, 5.26, 36.31], [-2.23, 7.75, 36.31], [-3.02, 6.62, 34.14], [-5.55, 6.45, 34.23], [-6.31, 5.29, 32.06], [-2.23, 7.69, 31.92], [-3.34, 5.65, 30.08], [1.19, 2.05, 30.3], [0.07, 3.67, 50.4], [-2.33, 3.9, 51.07], [-3.04, 2.78, 48.86], [1.08, 5.28, 48.76], [0.29, 4.01, 46.67], [-2.25, 4.02, 46.73], [-3.03, 2.79, 44.63], [1.09, 5.28, 44.63], [0.3, 4.03, 42.55], [-2.23, 4.05, 42.55], [-3.03, 2.79, 40.47], [1.09, 5.28, 40.47], [0.3, 4.03, 38.39], [-2.23, 4.05, 38.39], [-3.03, 2.79, 36.31], [1.09, 5.28, 36.31], [0.3, 3.94, 34.26], [-2.21, 4.17, 34.35], [-3.09, 2.76, 32.48], [1.13, 5.34, 32.3], [0.21, 4.53, 30.13], [-2.13, 3.52, 30.32]], "relaxed_positions_A": [[-3.33, 4.9, 6.53], [-3.33, 7.8, 6.56], [-1.67, 7.37, 7.39], [-1.67, 5.45, 7.54], [-1.67, 7.9, 9.21], [-4.99, 4.84, 9.33], [-3.33, 5.24, 10.23], [-3.33, 7.41, 10.28], [-3.32, 4.94, 12.35], [-3.32, 7.71, 12.4], [-1.66, 7.31, 13.33], [-1.66, 5.43, 13.44], [-1.66, 7.9, 15.1], [-4.98, 4.84, 15.22], [-3.32, 5.24, 16.14], [-3.32, 7.4, 16.19], [-3.32, 4.94, 18.27], [-3.32, 7.71, 18.31], [-1.66, 7.31, 19.24], [-1.66, 5.43, 19.36], [-1.66, 7.9, 21.01], [-4.98, 4.84, 21.13], [-3.32, 5.24, 22.06], [-3.32, 7.4, 22.11], [-3.3, 4.95, 24.17], [-3.32, 7.71, 24.24], [-1.64, 7.32, 25.17], [-1.64, 5.44, 25.3], [-1.58, 7.93, 26.95], [-4.93, 4.89, 27.0], [-3.29, 5.48, 27.88], [-3.39, 7.7, 27.94], [-3.33, 9.84, 6.53], [-0.01, 2.86, 6.56], [-4.99, 7.37, 7.39], [-4.99, 5.45, 7.54], [1.66, 2.97, 9.21], [1.66, 4.84, 9.33], [-0.0, 0.31, 10.23], [-0.0, 2.47, 10.28], [0.0, 0.0, 12.35], [0.0, 2.77, 12.4], [-4.98, 7.31, 13.33], [-4.98, 5.43, 13.44], [1.66, 2.96, 15.1], [1.66, 4.84, 15.22], [0.0, 0.31, 16.14], [0.0, 2.47, 16.19], [0.0, 0.0, 18.27], [0.0, 2.77, 18.31], [-4.98, 7.31, 19.24], [-4.98, 5.43, 19.36], [1.66, 2.96, 21.01], [1.66, 4.84, 21.13], [0.0, 0.31, 22.06], [0.0, 2.47, 22.11], [3.31, 4.93, 24.18], [-0.02, 2.77, 24.21], [-5.01, 7.29, 25.11], [-4.97, 5.42, 25.21], [1.53, 2.9, 26.89], [1.57, 4.79, 26.99], [-0.05, 0.11, 27.77], [-0.04, 2.14, 28.01], [-0.01, 4.9, 6.53], [-3.33, 2.86, 6.56], [-1.67, 2.43, 7.39], [1.65, 5.45, 7.54], [-1.67, 2.97, 9.21], [-1.67, 4.84, 9.33], [-0.0, 5.24, 10.23], [-3.33, 2.47, 10.28], [0.0, 4.94, 12.35], [-3.32, 2.77, 12.4], [-1.66, 2.38, 13.33], [1.66, 5.43, 13.44], [-1.66, 2.96, 15.1], [-1.66, 4.84, 15.22], [0.0, 5.24, 16.14], [-3.32, 2.47, 16.19], [0.0, 4.94, 18.27], [-3.32, 2.77, 18.31], [-1.66, 2.38, 19.24], [1.66, 5.43, 19.36], [-1.66, 2.96, 21.01], [-1.66, 4.84, 21.13], [0.0, 5.24, 22.06], [-3.32, 2.47, 22.11], [-0.02, 4.93, 24.16], [-3.32, 2.8, 24.22], [-1.68, 2.38, 25.16], [1.62, 5.44, 25.24], [-1.67, 2.98, 26.94], [-1.64, 4.88, 27.09], [0.04, 5.32, 28.05], [-3.26, 2.53, 28.06], [-3.22, 6.12, 50.4], [-5.62, 6.35, 51.06], [-6.33, 5.23, 48.85], [-2.21, 7.72, 48.75], [-3.0, 6.45, 46.66], [-5.54, 6.47, 46.72], [-6.32, 5.24, 44.62], [-2.2, 7.73, 44.62], [-2.99, 6.48, 42.54], [-5.52, 6.5, 42.54], [-6.32, 5.24, 40.46], [-2.2, 7.73, 40.46], [-2.99, 6.48, 38.39], [-5.52, 6.5, 38.39], [-6.32, 5.24, 36.31], [-2.2, 7.73, 36.31], [-2.99, 6.62, 34.12], [-5.52, 6.43, 34.21], [-6.3, 5.28, 32.04], [-2.2, 7.67, 31.86], [-3.31, 5.6, 30.08], [1.24, 2.07, 30.32], [0.11, 3.65, 50.4], [-2.29, 3.88, 51.06], [-3.0, 2.77, 48.85], [1.11, 5.26, 48.75], [0.32, 3.99, 46.66], [-2.22, 4.0, 46.72], [-2.99, 2.78, 44.62], [1.12, 5.26, 44.62], [0.33, 4.01, 42.54], [-2.2, 4.03, 42.54], [-2.99, 2.78, 40.46], [1.12, 5.26, 40.46], [0.33, 4.01, 38.39], [-2.2, 4.03, 38.39], [-2.99, 2.78, 36.31], [1.12, 5.26, 36.31], [0.33, 3.91, 34.26], [-2.18, 4.17, 34.35], [-3.06, 2.75, 32.5], [1.14, 5.33, 32.31], [0.23, 4.56, 30.12], [-2.07, 3.46, 30.31]], "largest_force_eV_per_A": 0.03}, "run_times": ["structure search with the learned potential PET-MAD and D3 (140 atoms): 206 s on 16 vCPUs (AMD EPYC).", "r²SCAN+rVV10 potentials and edges of a bulk crystal in our DFT code, 2 runs (2 to 8 atoms): 4 to 13 s each on 16 vCPUs (AMD EPYC, Intel Xeon).", "HSE06 band edges of a bulk crystal in our DFT code, 2 runs (2 to 8 atoms): 5 to 19 s each on 16 vCPUs (AMD EPYC, Intel Xeon).", "r²SCAN+rVV10 relaxation of a slab in our DFT code, 3 runs (44 to 140 atoms): 45 to 514 s each on 16 vCPUs (AMD EPYC, Intel Xeon).", "r²SCAN+rVV10 single point of a slab in our DFT code, 3 runs (44 to 140 atoms): 29 to 335 s each on 16 vCPUs (AMD EPYC)."]}